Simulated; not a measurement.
{"material": "Pnma Cr₃C₂(001) on Fm-3m CeO₂(110)", "family": "metals on semiconductors and insulators", "design": {"substrate": "CeO2", "film": "Cr3C2", "fit": 1}, "method": "One abrupt interface between two stoichiometric slabs in vacuum, at 0 K, with the film strained to the substrate. Indices are on the axes of each space group's standard setting. Each crystal was relaxed beforehand in r²SCAN+rVV10 in VASP. The learned potential PET-MAD ranked its faces and endings, and with D3 chose the arrangement, and but for magnetic metals and some other magnets set the film's thinning and inner displacements and each slab's far face, which DFT holds as they are. r²SCAN+rVV10 in our DFT code (PAW, 480 eV, dipole correction) relaxed up to 6 Å on each side of the interface, and the same atoms of each slab alone, for up to three pairs of endings. The values are those of the pair with the highest work of separation less the cost of its two cuts, which is the potential's less what the bare slabs gain in DFT. Band edges are those of the unstrained bulk crystals in HSE06, plus any spin–orbit shift from r²SCAN in VASP, lined up by the atoms' potentials in each slab's middle, and followed to the interface along any field there.", "check_against_measurements": {"summary": "The barriers were compared with published measurements on 249 pairs, whatever face was measured and with a pair's two barriers related by its measured gap, and were 0.45 eV off for electrons and 0.53 for holes (root mean square), with the largest misses on wide gaps. Their differences between two substrates under one metal beat predicting none, though for electrons only narrowly without the gaps of over 5 eV, but those between two metals on one substrate didn't: they were 0.44 eV off against 0.38, though 70% of those measured at 0.2 eV or more had the right sign. The works were compared with those of 62 pairs, mostly from liquid drops on ceramics or glass and then raised by 28% (the median by which the solid metals' calculated surface energies exceed their liquids' measured surface tensions), and were 0.76 J/m² too high on average, most of all on nitrides, SiC and diamond, and their differences were worse than predicting none (1.04 against 0.54 J/m²). The dipole is unchecked. Where two metals' barriers were calculated to differ by 0.65 eV or more, the measured difference was typically a third of that, so a ranking of metals is the calculation's, and may not hold in real contacts. The 25 electron barriers that were calculated at 0.6 eV or less, with 1.5 eV or more for holes, were 0.5 eV too low on average. About a fifth of the library was added after this comparison: most of its magnets, ordered alloys and semimetals, every crystal of over 24 atoms, and those with Pr, Nd or a noble gas. Eleven electron barriers with those metals, seven of them Cr's, were then 0.77 eV off, or 0.43 without Cr on BN, which was 2.2 eV too low. Three more were stopped unfinished.", "properties": {"electron barrier": {"bar": "missed, with an error in a change of substrate of 0.63 eV, against a bar of 0.40 and 1.31 for predicting no change", "least_change_taken_as_resolved": "0.65 eV"}, "hole barrier": {"bar": "missed, with an error in a change of substrate of 0.80 eV, against a bar of 0.40 and 1.71 for predicting no change", "least_change_taken_as_resolved": "0.8 eV"}}, "failed": {"a barrier's change between two metals on one substrate": "an error of 0.44 eV, against a bar of 0.40 and 0.38 for predicting no change", "work of separation": "an error in a change of 1.04 J/m², against a bar of 0.45 and 0.54 for predicting no change"}}, "known_limit": "Against measurements of liquid metals on crystals with a gap, this method's works of separation did worse than predicting no change. They are those of ideal, clean faces, and can be many times the measured ones, above all on diamond, SiC and nitrides.", "warnings": ["Cr₃C₂ is taken to have no magnetic order, and so has no spin here, whether or not r²SCAN would give it a moment.", "Nothing tests how far the two crystals would react in time, or whether this interface could be grown. Other faces, endings or oxygen contents can give very different values."], "caution": "Some of these results are doubtful; see the notes after them.", "substrate": {"formula": "CeO2", "space_group": "Fm-3m", "lattice_lengths_A": [5.422, 5.422, 5.422], "face": "(110)", "cells_in_the_ending": 1, "outer_planes_before_relaxing": "CeO₂, CeO₂ at 1.9 Å", "on_the_relaxed_bare_face": "each element's outermost atom lies at a depth of 0.0 Å for O and 0.1 Å for Ce", "hse06_gap_eV": 3.48, "r2scan_rvv10_gap_without_spin_orbit_coupling_eV": 2.23, "spin_orbit_coupling_included": true, "bare_ionisation_energy_eV": 6.05, "bare_electron_affinity_eV": 2.57}, "film": {"formula": "Cr3C2", "space_group": "Pnma", "lattice_lengths_A": [5.432, 2.79, 11.383], "face": "(001)", "cells_in_the_ending": 1, "outer_planes_before_relaxing": "Cr, CrC at 0.4 Å, CrC at 1.8 Å, Cr at 2.2 Å", "on_the_relaxed_bare_face": "each element's outermost atom lies at a depth of 0.0 Å for Cr and 0.4 Å for C", "note": "The lattice lengths are the unstrained crystal's, and the bare levels the strained film's.", "bare_work_function_eV": 4.75}, "fit": "4 cells of Cr₃C₂(001) on 3 of CeO₂(110), with [100] along [001], in 62.4 Å² and 170 atoms; the film is strained by +3.1% and −0.2% in the plane and −1.1% along its normal", "values": {"electron_barrier_eV": 0.73, "hole_barrier_eV": 2.75, "work_of_separation_J_per_m2": 2.76, "shortest_distance_across_A": 1.89, "interface_dipole_eV": 1.45}, "standard_errors": {"electron_barrier_eV": 0.2, "hole_barrier_eV": 0.2, "interface_dipole_eV": 0.2}, "definitions": {"electron_barrier_eV": "The substrate's conduction edge less the Fermi level.", "hole_barrier_eV": "The Fermi level less the substrate's valence edge.", "work_of_separation_J_per_m2": "The energy to part the interface into two relaxed slabs, with the film still strained.", "shortest_distance_across_A": "The shortest distance between an atom of the substrate and one of the film.", "interface_dipole_eV": "How far joining raises the film's levels against the substrate's, from where a common vacuum level puts them.", "standard_errors": "Rough allowances for tied endings, a field in a slab, charge in r²SCAN's bands or a semimetal's gap on the k-mesh. They aren't statistical, and leave out the method's own error."}, "search": ["the learned potential PET-MAD, with D3's dispersion, relaxed 32 placings of 2 pairs of endings, and has a work of separation of 3.05 J/m² for this one", "CeO₂ ends, before relaxing and in one cell of its face, in CeO₂, CeO₂ at 1.9 Å", "Cr₃C₂ ends, before relaxing and in one cell of its face, in Cr, CrC at 0.4 Å, CrC at 1.8 Å, Cr at 2.2 Å"], "other_endings": ["in the same DFT with Cr₃C₂ ending in CrC, CrC at 0.9 Å, Cr at 2.3 Å, CrC at 2.7 Å, which ranks 1.24 J/m² behind: electron barrier 0.76 eV, hole barrier 2.72 eV, dipole +0.91 eV and work of separation 1.51 J/m², with a bare work function of 4.25 eV for Cr₃C₂ and Cr–O nearest across (its joined cell's furthest atom, of O, moved 0.78 Å; less sure, for charge in r²SCAN's own bands)"], "bonding": "shortest distance across 1.89 Å (Cr–O, the film's atom first); contacts within 1.17 times their covalent radii and 0.7 Å of both atoms' shortest: Cr–O 12.8 per nm² at 1.89–2.11 Å, C–Ce 6.4 per nm² at 2.68–2.99 Å, Cr–Ce 1.6 per nm² at 2.97 Å", "structure": {"cell_A": [[0.0, 5.422, 0.0], [-11.502, 0.0, 0.0], [0.0, 0.0, 43.2]], "symbols": "Ce O O Ce O O Ce O O Ce O O Ce O O Ce O O Ce O O Ce O O Ce O O Ce O O Ce O O Ce O O Ce O O Ce O O Ce O O Ce O O Ce O O Ce O O Ce O O Ce O O Ce O O Ce O O Ce O O Ce O O Ce O O Ce O O Ce O O Ce O O Ce O O Ce O O C Cr Cr C Cr Cr C C Cr Cr C Cr Cr C Cr Cr C C Cr Cr C Cr Cr C Cr Cr C C Cr Cr C Cr Cr C Cr Cr C C Cr Cr C Cr Cr C Cr Cr C C Cr Cr C Cr Cr C Cr Cr C C Cr Cr C Cr Cr C Cr Cr C C Cr Cr C Cr Cr C Cr Cr C C Cr Cr", "substrate_atoms": 90, "positions_from_the_learned_potential_A": [[-5.75, 2.71, 7.27], [-7.68, 3.99, 7.15], [-3.83, 1.42, 7.14], [-7.67, 5.42, 8.91], [-5.75, 1.36, 9.02], [-5.75, 4.06, 9.02], [-5.75, 2.71, 10.98], [-7.67, 4.06, 10.93], [-7.67, 1.35, 10.94], [-3.83, 0.0, 12.84], [-5.75, 1.36, 12.84], [-5.75, 4.07, 12.84], [-5.75, 2.71, 14.76], [-3.83, 4.07, 14.76], [-7.67, 1.36, 14.76], [-7.67, 0.0, 16.68], [-5.75, 1.36, 16.68], [-5.75, 4.07, 16.68], [-5.75, 2.71, 18.6], [-7.67, 4.07, 18.6], [-3.83, 1.36, 18.6], [-7.68, 0.01, 20.45], [-5.75, 1.38, 20.56], [-5.75, 4.08, 20.51], [-5.75, 2.83, 22.34], [-7.65, 4.13, 22.39], [-7.61, 1.43, 22.58], [-7.69, 0.01, 24.25], [-5.76, 1.58, 25.23], [-5.75, 4.16, 24.41], [-1.92, 2.71, 7.27], [-3.84, 3.99, 7.15], [-11.5, 1.42, 7.14], [-3.83, 5.42, 8.91], [-1.91, 1.36, 9.02], [-1.92, 4.06, 9.02], [-1.92, 2.71, 10.98], [-3.84, 4.06, 10.93], [-3.83, 1.35, 10.94], [-0.0, 0.0, 12.84], [-1.92, 1.36, 12.84], [-1.92, 4.07, 12.84], [-1.92, 2.71, 14.76], [-0.0, 4.07, 14.76], [-3.83, 1.36, 14.76], [-3.83, 0.0, 16.68], [-1.92, 1.36, 16.68], [-1.92, 4.07, 16.68], [-1.92, 2.71, 18.6], [-3.83, 4.07, 18.6], [-0.0, 1.36, 18.6], [-3.82, 0.01, 20.45], [-1.94, 1.34, 20.58], [-1.88, 4.03, 20.58], [-1.92, 2.65, 22.45], [-3.85, 4.13, 22.39], [-3.89, 1.43, 22.59], [-3.82, 0.01, 24.26], [-1.77, 1.1, 24.63], [-2.33, 3.79, 24.52], [-9.58, 2.71, 7.27], [-0.01, 3.99, 7.15], [-7.67, 1.42, 7.14], [-11.5, 5.42, 8.91], [-9.58, 1.36, 9.02], [-9.59, 4.06, 9.02], [-9.58, 2.71, 10.98], [-0.0, 4.06, 10.93], [-11.5, 1.35, 10.94], [-7.67, 0.0, 12.84], [-9.59, 1.36, 12.84], [-9.59, 4.07, 12.84], [-9.59, 2.71, 14.76], [-7.67, 4.07, 14.76], [0.0, 1.36, 14.76], [0.0, 0.0, 16.68], [-9.59, 1.36, 16.68], [-9.59, 4.07, 16.68], [-9.59, 2.71, 18.6], [0.0, 4.07, 18.6], [-7.67, 1.36, 18.6], [-0.0, 5.4, 20.48], [-9.56, 1.34, 20.58], [-9.62, 4.03, 20.58], [-9.58, 2.65, 22.44], [-0.0, 3.95, 22.59], [-11.5, 1.25, 22.51], [-11.5, 5.26, 24.34], [-9.73, 1.11, 24.63], [-9.19, 3.8, 24.52], [-5.75, 1.08, 36.06], [-4.32, 5.15, 35.9], [-4.31, 2.31, 35.53], [-5.75, 3.82, 35.34], [-5.75, 0.73, 33.99], [-4.32, 4.11, 33.78], [-4.31, 2.1, 33.53], [-5.75, 4.67, 32.44], [-5.75, 2.65, 32.2], [-4.31, 0.57, 31.83], [-4.32, 2.79, 30.68], [-5.75, 4.35, 30.41], [-5.75, 1.62, 29.92], [-4.32, 0.08, 29.64], [-4.32, 3.31, 28.42], [-5.75, 5.35, 28.07], [-5.75, 1.98, 27.99], [-4.3, 4.7, 26.81], [-4.44, 1.43, 26.69], [-5.75, 3.4, 26.15], [-8.63, 1.08, 36.06], [-7.19, 5.15, 35.9], [-7.19, 2.31, 35.53], [-8.63, 3.82, 35.34], [-8.63, 0.73, 33.99], [-7.19, 4.11, 33.78], [-7.19, 2.1, 33.53], [-8.63, 4.67, 32.44], [-8.63, 2.65, 32.2], [-7.19, 0.57, 31.83], [-7.19, 2.78, 30.68], [-8.61, 4.36, 30.41], [-8.62, 1.64, 29.88], [-7.19, 0.08, 29.64], [-7.19, 3.31, 28.42], [-8.6, 5.39, 28.03], [-8.63, 1.97, 27.84], [-7.2, 4.7, 26.81], [-7.07, 1.43, 26.7], [-8.82, 3.44, 26.29], [-0.0, 1.08, 36.06], [-10.07, 5.15, 35.9], [-10.07, 2.31, 35.53], [-0.0, 3.82, 35.34], [-11.5, 0.73, 33.99], [-10.07, 4.11, 33.78], [-10.06, 2.1, 33.53], [-0.0, 4.67, 32.44], [-0.0, 2.65, 32.2], [-10.07, 0.57, 31.83], [-10.06, 2.78, 30.69], [-0.0, 4.37, 30.42], [-11.5, 1.65, 29.9], [-10.06, 0.08, 29.66], [-10.03, 3.29, 28.52], [-0.0, 5.4, 28.07], [-0.0, 1.89, 27.88], [-10.11, 4.72, 26.92], [-10.0, 1.39, 26.49], [-0.0, 3.34, 26.62], [-2.88, 1.08, 36.06], [-1.44, 5.15, 35.9], [-1.44, 2.31, 35.53], [-2.88, 3.82, 35.34], [-2.88, 0.73, 33.99], [-1.44, 4.11, 33.78], [-1.44, 2.1, 33.53], [-2.88, 4.67, 32.44], [-2.88, 2.65, 32.2], [-1.44, 0.57, 31.83], [-1.44, 2.78, 30.69], [-2.9, 4.36, 30.41], [-2.88, 1.64, 29.88], [-1.45, 0.08, 29.66], [-1.48, 3.28, 28.52], [-2.91, 5.39, 28.03], [-2.88, 1.97, 27.84], [-1.4, 4.71, 26.92], [-1.51, 1.39, 26.49], [-2.69, 3.43, 26.29]], "relaxed_positions_A": [[-5.75, 2.71, 7.27], [-7.68, 3.99, 7.15], [-3.83, 1.42, 7.14], [-7.67, 5.42, 8.91], [-5.75, 1.36, 9.02], [-5.75, 4.06, 9.02], [-5.75, 2.71, 10.98], [-7.67, 4.06, 10.93], [-7.67, 1.35, 10.94], [-3.83, 0.0, 12.84], [-5.75, 1.36, 12.84], [-5.75, 4.07, 12.84], [-5.75, 2.71, 14.76], [-3.83, 4.07, 14.76], [-7.67, 1.36, 14.76], [-7.67, 0.0, 16.68], [-5.75, 1.36, 16.68], [-5.75, 4.07, 16.68], [-5.75, 2.71, 18.6], [-7.67, 4.07, 18.6], [-3.83, 1.36, 18.6], [-7.68, 0.01, 20.47], [-5.75, 1.38, 20.54], [-5.75, 4.08, 20.51], [-5.75, 2.8, 22.35], [-7.67, 4.11, 22.4], [-7.61, 1.41, 22.56], [-7.67, -0.02, 24.25], [-5.75, 1.55, 25.19], [-5.75, 4.13, 24.4], [-1.92, 2.71, 7.27], [-3.84, 3.99, 7.15], [-11.5, 1.42, 7.14], [-3.83, 5.42, 8.91], [-1.91, 1.36, 9.02], [-1.92, 4.06, 9.02], [-1.92, 2.71, 10.98], [-3.84, 4.06, 10.93], [-3.83, 1.35, 10.94], [0.0, 0.0, 12.84], [-1.92, 1.36, 12.84], [-1.92, 4.07, 12.84], [-1.92, 2.71, 14.76], [0.0, 4.07, 14.76], [-3.83, 1.36, 14.76], [-3.83, 0.0, 16.68], [-1.92, 1.36, 16.68], [-1.92, 4.07, 16.68], [-1.92, 2.71, 18.6], [-3.83, 4.07, 18.6], [0.0, 1.36, 18.6], [-3.82, 0.01, 20.47], [-1.93, 1.33, 20.57], [-1.89, 4.03, 20.56], [-1.92, 2.65, 22.46], [-3.84, 4.11, 22.4], [-3.9, 1.41, 22.56], [-3.83, -0.02, 24.25], [-1.8, 1.13, 24.62], [-2.24, 3.82, 24.53], [-9.58, 2.71, 7.27], [-0.01, 3.99, 7.15], [-7.67, 1.42, 7.14], [-11.5, 5.42, 8.91], [-9.58, 1.36, 9.02], [-9.59, 4.06, 9.02], [-9.58, 2.71, 10.98], [-0.0, 4.06, 10.93], [-11.5, 1.35, 10.94], [-7.67, 0.0, 12.84], [-9.59, 1.36, 12.84], [-9.59, 4.07, 12.84], [-9.59, 2.71, 14.76], [-7.67, 4.07, 14.76], [0.0, 1.36, 14.76], [0.0, 0.0, 16.68], [-9.59, 1.36, 16.68], [-9.59, 4.07, 16.68], [-9.59, 2.71, 18.6], [0.0, 4.07, 18.6], [-7.67, 1.36, 18.6], [-0.0, 5.39, 20.51], [-9.57, 1.33, 20.57], [-9.62, 4.03, 20.56], [-9.58, 2.65, 22.46], [-0.0, 3.96, 22.57], [-11.5, 1.25, 22.52], [-11.5, 5.27, 24.34], [-9.7, 1.13, 24.62], [-9.26, 3.82, 24.53], [-5.76, 1.1, 36.05], [-4.32, 5.17, 35.89], [-4.32, 2.33, 35.52], [-5.75, 3.84, 35.33], [-5.75, 0.75, 33.98], [-4.32, 4.13, 33.77], [-4.32, 2.12, 33.53], [-5.75, 4.69, 32.43], [-5.75, 2.66, 32.2], [-4.32, 0.59, 31.83], [-4.32, 2.8, 30.68], [-5.75, 4.37, 30.42], [-5.75, 1.66, 29.91], [-4.32, 0.09, 29.61], [-4.31, 3.34, 28.44], [-5.75, 5.38, 28.09], [-5.75, 2.02, 27.95], [-4.3, 4.7, 26.8], [-4.44, 1.41, 26.68], [-5.75, 3.41, 26.19], [-8.63, 1.1, 36.05], [-7.19, 5.17, 35.89], [-7.19, 2.33, 35.52], [-8.63, 3.84, 35.33], [-8.63, 0.75, 33.98], [-7.19, 4.13, 33.77], [-7.19, 2.12, 33.53], [-8.63, 4.69, 32.43], [-8.63, 2.66, 32.2], [-7.19, 0.59, 31.83], [-7.19, 2.8, 30.68], [-8.63, 4.38, 30.41], [-8.63, 1.67, 29.88], [-7.19, 0.09, 29.61], [-7.19, 3.34, 28.44], [-8.6, 5.42, 28.05], [-8.61, 2.0, 27.81], [-7.21, 4.7, 26.8], [-7.07, 1.41, 26.68], [-8.79, 3.49, 26.33], [-0.01, 1.1, 36.05], [-10.07, 5.17, 35.89], [-10.07, 2.33, 35.52], [-0.0, 3.84, 35.33], [-11.5, 0.75, 33.98], [-10.07, 4.13, 33.77], [-10.07, 2.12, 33.53], [-0.0, 4.69, 32.43], [-0.0, 2.66, 32.2], [-10.07, 0.59, 31.83], [-10.07, 2.8, 30.69], [-0.0, 4.38, 30.41], [-11.51, 1.67, 29.88], [-10.06, 0.1, 29.63], [-10.04, 3.28, 28.48], [-0.0, 5.41, 28.08], [-0.0, 1.9, 27.85], [-10.11, 4.73, 26.93], [-10.0, 1.38, 26.49], [-0.0, 3.33, 26.59], [-2.88, 1.1, 36.05], [-1.44, 5.17, 35.89], [-1.44, 2.33, 35.52], [-2.88, 3.84, 35.33], [-2.88, 0.75, 33.98], [-1.44, 4.13, 33.77], [-1.44, 2.12, 33.53], [-2.88, 4.69, 32.43], [-2.88, 2.66, 32.2], [-1.44, 0.59, 31.83], [-1.44, 2.8, 30.69], [-2.88, 4.38, 30.41], [-2.88, 1.66, 29.88], [-1.45, 0.1, 29.63], [-1.47, 3.27, 28.48], [-2.91, 5.42, 28.05], [-2.9, 2.0, 27.81], [-1.4, 4.73, 26.93], [-1.51, 1.38, 26.49], [-2.72, 3.49, 26.33]], "largest_force_eV_per_A": 0.01}, "notes_on_the_results": {"warnings": ["The Fermi level has reached r²SCAN's own conduction band, whose carriers hold it back, so the barriers are less sure. The edges are read just behind the relaxed atoms."]}, "run_times": ["structure search with the learned potential PET-MAD and D3 (170 atoms): 658 s on 16 vCPUs (AMD EPYC).", "r²SCAN+rVV10 potentials and edges of a bulk crystal in our DFT code (3 atoms): 14 s on 16 vCPUs (AMD EPYC).", "HSE06 band edges of a bulk crystal in our DFT code (3 atoms): 74 s on 16 vCPUs (AMD EPYC).", "r²SCAN+rVV10 relaxation of a slab in our DFT code, 5 runs (90 to 170 atoms): 640 to 19,320 s each on 16 vCPUs (AMD EPYC).", "r²SCAN+rVV10 single point of a slab in our DFT code, 2 runs (170 atoms): 3,984 to 4,327 s each on 60 vCPUs (Intel Xeon).", "r²SCAN+rVV10 single point of a slab in our DFT code (90 atoms): 1,100 s on 16 vCPUs (AMD EPYC).", "r²SCAN+rVV10 relaxation of a slab in our DFT code, 2 runs (80 atoms): 104 to 106 s each on 16 vCPUs (AMD EPYC).", "r²SCAN+rVV10 single point of a slab in our DFT code, 2 runs (80 atoms): 107 to 147 s each on 16 vCPUs (AMD EPYC, Intel Xeon)."]}